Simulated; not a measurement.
{"property": "local vibrational modes of a defect", "host": "4H-SiC", "formula": "SiC", "defect": "Sc on a site of Si paired with Si on a site of C", "symbol": "Sc_Si–Si_C", "charge": "0", "space_group_of_the_host": "P6_3mc", "series": ["Local modes of Si on a site of C paired with another defect, in 4H-SiC", "Local modes of Sc_Si–Si_C in 4H-SiC, by charge", "Local modes of Sc_Si–Si_C(0) across hosts"], "method": "Every value is calculated by DFT, and not measured, in the plane-wave PAW program VASP 6.6.1, and is in the meta-GGA r²SCAN unless it's under another method's name. The cell has 96 sites, on the lattice of r²SCAN in our DFT code, with one mean-value k-point, a cutoff of 500 eV and the PAW files C_GW_new, Sc_sv_GW and Si. Each run began with a rough one in PBEsol. The form and spin that it starts from were the lowest at this charge in HSE06, in a search of many sites, shapes and spins in our DFT code, on an earlier build, in which this charge is stable for some Fermi levels. That leaves out states whose carrier spreads into the host's bands. Such a search misses a lower form in about 4% of cases. r²SCAN relaxed that start, and moved the light atom (Si#1) by ±0.02 Å along three axes. The other force constants began as the perfect supercell's in r²SCAN, with guessed springs for new bonds. Those that a local mode needs were then calculated, by further moves along it, until at least 95% of it lay along calculated moves. That analysis is by our own code. To compare methods, the screened hybrid HSE06 and the GGAs PBEsol and RPBE were each set to relax the defect in that cell, and to move it there along the highest of those modes, up to three (only the highest of a degenerate set), allowing for a small change in their shape. All keep that one lattice. Each method's own would change its values. There is no dispersion term, spin–orbit coupling, temperature or zero-point expansion of the lattice.", "lab_check": "For modes of heavier atoms, r²SCAN passed a check against 45 measured lines in semiconductors, with none in an oxide. It found no mode for one. Its harmonic values of the rest were 2.0% off on average and 9% at worst, and its changes between defects in one host were 8% off, with the right sign in 269 of the 270 that were over 3%. HSE06 was about 2% off, and PBEsol and RPBE 3 to 4% too low. Over both H and heavier atoms, 45 isotope shifts were 4.6% off. Most of the measured lines were read in abstracts, reviews and tables, and no mode in a gap of the host's bands was among them.", "known_error": "In 95 defects in oxides, nitrides and other crystals with wide gaps, a cell of about twice this size changed local modes by 0.5% on average and 2.6% at most, but for one that relaxed otherwise. A 2×2×2 k-mesh changed those of about 120 defects by 0.2% on average and 3% at most. Harder PAW files at 950 eV changed 115 defects' modes by 0.5% on average and 7% at most. Moving every atom changed three defects' by at most 0.2%. A mode near a band's edge can count as local in one cell and not in another, and one can be missed if it's weakly localised, above all in a gap, or if it lies mostly on a displaced neighbour. Under 1,000 cm⁻¹ HSE06's values, which come from its forces, are now and then rough. ", "definitions": "A local mode here lies outside the perfect crystal's phonon bands (over 1% above their top, or in a gap and 2.5% clear of them), and has at least 30% of its kinetic energy on the light atoms and their neighbours. The defect's other atoms may have modes of their own, which are given apart, and only where they were calculated and lie over 2% above the bands. The point group is that of the atoms within about 3 Å of the defect, to 0.05 Å. Modes that it makes degenerate are given as one, at their mean, since the cell's shape and its k-points can split them, and can lower the point group too. Wavenumbers are harmonic unless they're called anharmonic, and are for each element's commonest isotope. Whether a mode shows in infrared absorption or Raman scattering isn't calculated. A light atom's force constants and own wavenumbers are with every other atom held, along its three principal axes, and aren't lines of a spectrum. Its quartiles are those of the wavenumbers among which its kinetic energy along that axis is shared once all atoms move. Inside the host's bands these are rough, since they rest mostly on the perfect crystal's force constants, and are no sharp lines. A small v is a vacancy.", "structure_in_r²SCAN": {"shape": "One Si lies on a 4-fold site of C, with 3 Si at 2.17 Å and 1 Sc at 2.51 Å. One Sc lies 0.75 Å from a 4-fold site of Si, with 4 C at 2.07 to 2.28 Å and 4 Si at 2.51 to 2.63 Å. Those two atoms are 2.51 Å apart.", "point_group": "C3v", "atoms_Å": {"Si#1": "0.000 0.000 0.000", "Si#2": "-1.752 -1.010 0.781", "Si#3": "1.753 -1.008 0.778", "Si#4": "0.002 2.023 0.780", "Sc#5": "0.001 0.006 -2.512"}, "largest_force_left_eV/Å": 0.008}, "electrons_in_r²SCAN": {"net_spin_μB": 1, "moments_in_the_atoms'_spheres_μB": {"Si#1": 0.23, "Sc#5": 0.1}, "least_gap_within_one_spin_at_the_k_point_eV": 0.91, "energies_of_other_net_spins_above_it_unrelaxed_eV": {"3 μB": 2.55}}, "top_of_the_host's_phonon_bands_in_r²SCAN": "956 cm⁻¹, from the force constants of a perfect cell of 160 sites. Those lack the long-range field of the longest longitudinal optical waves, which may lie higher, or in a gap. Without that field a gap among the optical bands can also close, and a mode in it then isn't listed.", "local_modes": [{"r²SCAN_wavenumber_cm⁻¹": 649, "degeneracy": 2, "split_in_this_cell_into_cm⁻¹": [650, 648], "lies": "in the gap between the host's phonon bands, from 627 to 740 cm⁻¹", "shares_of_its_kinetic_energy": {"Si#1": 0.39, "Si#2": 0.15, "Si#3": 0.15, "Si#4": 0.15}, "isotopes_in_r²SCAN": [{"change": "³⁰Si in place of ²⁸Si at Si#1", "no_value": "It then mixes with other modes, or no longer counts as local."}], "by_method_cm⁻¹": {"r²SCAN": 650, "HSE06": 650, "PBEsol": 624, "RPBE": 635, "r²SCAN on a shifted 2×2×2 k-mesh": 650}, "methods'_range_as_%_of_their_mean": 4.1}], "light_atoms_in_r²SCAN": [{"atom": "Si#1", "neighbours_Å": {"Si#2": 2.167, "Si#3": 2.167, "Si#4": 2.168, "Sc#5": 2.512}, "principal_axes": [{"axis": "-0.88 -0.47 0.00", "force_constant_eV/Å²": 23.7, "own_wavenumber_cm⁻¹": 480, "quartiles_cm⁻¹": [220, 420, 650]}, {"axis": "-0.47 0.88 -0.01", "force_constant_eV/Å²": 23.6, "own_wavenumber_cm⁻¹": 479, "quartiles_cm⁻¹": [230, 420, 650]}, {"axis": "0.00 0.01 1.00", "force_constant_eV/Å²": 16.0, "own_wavenumber_cm⁻¹": 394, "quartiles_cm⁻¹": [200, 380, 490]}]}], "bonds_by_method_Å": {"mean from Si#1 to Si#2, Si#3 and Si#4": {"r²SCAN": 2.168, "HSE06": 2.171, "PBEsol": 2.181, "RPBE": 2.175, "r²SCAN on a shifted 2×2×2 k-mesh": 2.168}}, "host_crystal": {"primitive_cell_Å": ["3.0779 0.0000 0.0000", "-1.5390 2.6655 0.0000", "0.0000 0.0000 10.0772"], "supercell_matrices": {"96 sites": [[4, 2, 0], [-2, 2, 0], [1, 2, 1]]}}, "run_times": ["r²SCAN relaxation, force constants and local modes, in VASP, in the small cell (96 atoms): 2,109 s on 16 vCPUs (AMD EPYC).", "HSE06 relaxation and displacements, in VASP, in the small cell (96 atoms): 1,440 s on 32 vCPUs (AMD EPYC).", "PBEsol relaxation and displacements, in VASP, in the small cell (96 atoms): 699 s on 16 vCPUs (AMD EPYC).", "RPBE relaxation and displacements, in VASP, in the small cell (96 atoms): 657 s on 16 vCPUs (AMD EPYC).", "r²SCAN relaxation and displacements, in VASP, in the small cell, on a 2×2×2 k-mesh (96 atoms): 1,997 s on 32 vCPUs (Intel Xeon).", "r²SCAN single point at another spin, in VASP, in the small cell (96 atoms): 148 s on 16 vCPUs (Intel Xeon)."]}